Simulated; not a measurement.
{"series": "Adsorption of the hydrides of C, N, O and F on Ru(0001), with a full layer of H in fcc hollows", "what_changes": "the element", "about": "These values are gathered from the members' own records, and the series may have further members that aren't given here. A pair of members is compared in the methods that have both. The methods disagree on it if two put it in opposite orders, each by more than any stated margin, and it's otherwise too close to tell if one is within that margin. Signs are counted likewise. A percentage is null where the mean size is within the margin. Agreement between methods doesn't show that they're right.", "quantities": [{"quantity": "adsorption energy, in eV", "methods_and_checks": ["Plane-wave PAW DFT, with one adsorbate in a periodic slab's cell. A learned potential proposed the poses, r²SCAN+rVV10 relaxed the best, and the other functionals took its lowest structure, which they relaxed again on metals and left as it was elsewhere, so another form may be lower in them. Each value is for the lowest structure found in which the adsorbate stays whole, counted from the clean slab and the free adsorbate, and is negative for binding. A member that reacted in every start, or in effect in its lowest structure, is missing. Reactions weren't searched for and no barrier was calculated, so a member with no remark on a lower product may be only metastable too. Members can also differ in their cell, as each one's coverage shows, and unlike surfaces in their slab's thickness and in how fully they're ended."], "members": [{"member": "CH4", "note": "1.0 per nm²; no bond to the surface; its class is unchecked against measurements", "r²SCAN+rVV10": -0.15, "rev-vdW-DF2": -0.12, "vdW-DF2": -0.13}, {"member": "NH3", "note": "1.0 per nm²; N bonded to the surface's Ru at 2.35 Å; its class is unchecked against measurements", "r²SCAN+rVV10": -0.4, "rev-vdW-DF2": -0.33, "vdW-DF2": -0.21, "RPBE": -0.02}, {"member": "H2O", "note": "1.0 per nm²; no bond to the surface; its class is unchecked against measurements", "r²SCAN+rVV10": -0.18, "rev-vdW-DF2": -0.13, "vdW-DF2": -0.13}, {"member": "HF", "note": "1.0 per nm²; no bond to the surface; its class is unchecked against measurements", "r²SCAN+rVV10": -0.17, "rev-vdW-DF2": -0.13, "vdW-DF2": -0.13}], "agreement": {"margin": 0.05, "all methods": {"on_each_member's_sign": {"agree": 3, "disagree": 0, "too_close_to_tell": 1}, "on_each_pair's_order": {"agree": 3, "disagree": 0, "too_close_to_tell": 3}}, "rev-vdW-DF2 against r²SCAN+rVV10": {"on_each_member's_sign": {"agree": 4, "disagree": 0}, "on_each_pair's_order": {"agree": 3, "disagree": 0, "too_close_to_tell": 3}, "mean_difference": 0.0475, "mean_absolute_difference_as_percent_of_the_mean_size": 21.1, "mean_absolute_difference_in_changes_between_members_as_percent_of_their_mean_size": 17.1}, "vdW-DF2 against r²SCAN+rVV10": {"on_each_member's_sign": {"agree": 4, "disagree": 0}, "on_each_pair's_order": {"agree": 3, "disagree": 0, "too_close_to_tell": 3}, "mean_difference": 0.075, "mean_absolute_difference_as_percent_of_the_mean_size": 33.3, "mean_absolute_difference_in_changes_between_members_as_percent_of_their_mean_size": 68.4}}}]}